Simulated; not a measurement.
{"subject": "Segregation of Ni to the Σ13 (431)[-111] symmetric tilt boundary of Mo (bcc)", "series": ["Guests at the Σ13 (431)[-111] symmetric tilt boundary of Mo (bcc), in which the guest changes", "Ni at the grain boundaries of Mo (bcc), in which the boundary changes", "Ni at the Σ13 (431)[-111] symmetric tilt boundary of bcc metals, in which the host changes"], "method": "Plane-wave PAW r²SCAN, at a cutoff of 480 eV, with no spin–orbit coupling, zero-point energy or entropy. The periodic cell has 160 sites and one guest for every 1.01 nm² of the boundary, 10.3 Å from its images. Its size is fixed, and its second boundary, whose atoms are held, is 12.6 Å away. The learned potential PET-MAD proposed forms at the boundary from 21 starts. r²SCAN relaxed 6 of those forms, mostly the likeliest to be lowest. The perfect crystal, in a cell of 128 sites, was searched likewise. The starts had the guest both on sites and in holes, and an atom that it replaces goes to the perfect crystal. A guest beside a vacancy wasn't tried, and a large one may lie lower there. Relaxations ran to 0.015 eV/Å, looser than the program's default, on 4 k-points with a Gaussian smearing of 0.25 eV. Each energy is a single point on 24 k-points, at a smearing of 0.15 eV, with a search for lower electronic states, extrapolated to no smearing. In those the program solves a few k-points and interpolates to the rest, which isn't its default, and the search's trials take a coarser mesh. The other cells' meshes are about as dense. The other methods are such single points on r²SCAN's lowest structures, scaled to their own volume of Mo: PBEsol (360 eV, lengths × 0.9932) and RPBE (360 eV, lengths × 1.008). Neighbours are an element's atoms up to 1.25 times as far as its nearest. A segregation energy is a form's energy less that of the guest's lowest form in the perfect crystal, so a negative one means that the boundary binds it. Whether the guest would dissolve or precipitate isn't tested.", "known_errors": "In our tests on 14 cases in metals, twice the area moved the lowest segregation energy by 0.04 eV on average (6% of the mean size, and at most 0.20 eV), and the change in the work of separation by 0.05 eV on average (5% of the mean size, and at most 0.39 eV). Harder searches on other potentials found a form over 0.05 eV lower, in the bulk or at the boundary, in none of 40 random cases, and on the faces in 1 of 40.", "lab_check": "This sort missed its lab check, of segregation energies in metals. Differences between guests' enthalpies in one metal were off by 0.43 eV, or 139% of their measured size. The median of three of our higher-energy boundaries stood for a polycrystal. Ours is the lowest site's energy at 0 K, while a measurement is made hot, and averages over many sites.", "clean_boundary": {"method": "r²SCAN", "crystal": "bcc", "sigma": 13, "disorientation_deg": 27.8, "energy_J_m2": 1.931, "excess_volume_A": 0.25, "work_of_separation_J_m2": 4.53, "roomiest_hole_radius_A": 2.06, "roomiest_hole_radius_in_the_bulk_A": 1.76, "repeat_in_coincidence_cells": 1, "found_by": "A search of 2,399 trials on interatomic potentials, ranked by the learned PET-MAD, varied the grains' slide, the boundary's number of atoms and its repeat, at the crystal's composition. r²SCAN relaxed the lowest candidates, and this is the lowest of those that ended soundly, or the simplest that ties with it."}, "in_the_perfect_crystal": [{"form": "in place of Mo", "r²SCAN": {"site_without_the_guest": {"neighbours": "14 Mo at a mean 2.91 Å", "Voronoi_volume_A3": 15.6}, "guest_to_neighbours_A": {"Mo": [2.73, 2.73, 2.73, 2.73, 2.73, 2.74, 2.74, 2.74, 3.09, 3.09, 3.1, 3.1, 3.1, 3.1]}, "guest_Voronoi_volume_A3": 15.5, "largest_move_of_the_host_A": 0.06, "guest_Bader_charge_e": -0.45}}], "at_the_boundary": [{"form": "in place of Mo, 0.6 Å from the plane (the tightest site)", "such_places_per_nm2": 7.9, "r²SCAN": {"site_without_the_guest": {"neighbours": "10 Mo at a mean 2.78 Å", "Voronoi_volume_A3": 15.5}, "guest_to_neighbours_A": {"Mo": [2.43, 2.49, 2.58, 2.63, 2.72, 2.74, 2.86, 2.91, 2.92, 3.04]}, "guest_Voronoi_volume_A3": 14.8, "largest_move_of_the_host_A": 0.26, "guest_Bader_charge_e": -0.69, "segregation_energy_eV": -1.06}}, {"form": "in place of Mo, 1.7 Å from the plane", "such_places_per_nm2": 7.9, "r²SCAN": {"site_without_the_guest": {"neighbours": "9 Mo at a mean 2.78 Å", "Voronoi_volume_A3": 16.4}, "guest_to_neighbours_A": {"Mo": [2.48, 2.52, 2.53, 2.7, 2.73, 2.77, 2.78, 2.82, 2.98, 3.05]}, "guest_Voronoi_volume_A3": 15.4, "largest_move_of_the_host_A": 0.3, "guest_Bader_charge_e": -0.61, "segregation_energy_eV": -0.58}}, {"form": "interstitial, 0.6 Å from the plane", "such_places_per_nm2": 7.9, "r²SCAN": {"nearest_site_of_the_clean_cell_A": 1.69, "guest_to_neighbours_A": {"Mo": [2.24, 2.32, 2.38, 2.61, 2.63, 2.66, 2.68, 2.72]}, "guest_Voronoi_volume_A3": 13.3, "largest_move_of_the_host_A": 0.55, "guest_Bader_charge_e": -0.76, "segregation_energy_eV": -0.53}}, {"form": "in place of Mo, 2.3 Å from the plane", "such_places_per_nm2": 7.9, "r²SCAN": {"site_without_the_guest": {"neighbours": "11 Mo at a mean 2.84 Å", "Voronoi_volume_A3": 16.2}, "guest_to_neighbours_A": {"Mo": [2.56, 2.6, 2.64, 2.67, 2.7, 2.75, 2.83, 2.84, 2.96, 3.0, 3.12]}, "guest_Voronoi_volume_A3": 15.6, "largest_move_of_the_host_A": 0.1, "guest_Bader_charge_e": -0.53, "segregation_energy_eV": -0.46}}, {"form": "in place of Mo, 2.9 Å from the plane", "such_places_per_nm2": 7.9, "r²SCAN": {"site_without_the_guest": {"neighbours": "14 Mo at a mean 2.90 Å", "Voronoi_volume_A3": 15.5}, "guest_to_neighbours_A": {"Mo": [2.64, 2.65, 2.66, 2.72, 2.76, 2.8, 2.8, 2.81, 2.9, 3.0, 3.05, 3.09, 3.18, 3.24]}, "guest_Voronoi_volume_A3": 15.3, "largest_move_of_the_host_A": 0.09, "guest_Bader_charge_e": -0.46, "segregation_energy_eV": -0.19}}, {"form": "in place of Mo, 0.9 Å from the plane (the roomiest site)", "such_places_per_nm2": 7.9, "r²SCAN": {"site_without_the_guest": {"neighbours": "12 Mo at a mean 2.95 Å", "Voronoi_volume_A3": 17.7}, "guest_to_neighbours_A": {"Mo": [2.65, 2.72, 2.75, 2.77, 2.77, 2.77, 2.78, 2.87, 3.02, 3.1, 3.18]}, "guest_Voronoi_volume_A3": 17.1, "largest_move_of_the_host_A": 0.14, "guest_Bader_charge_e": -0.42, "segregation_energy_eV": -0.04}}], "lowest_form": {"segregation_energy_eV": {"r²SCAN": -1.06, "PBEsol": -1.0, "RPBE": -0.9}, "agreement": "The methods agree on the sign. In r²SCAN, PBEsol and RPBE the boundary binds the guest. They span 0.16 eV, or 15% of the largest."}, "cohesion": {"method": "The cell is parted at the weakest cut that was found for the clean boundary (others may be as weak) by 13 Å of vacuum, with a dipole correction, and relaxed. The change in the work of separation is the guest's energy on the faces less that in its lowest form at the boundary (Rice and Wang's measure), so a positive one strengthens it and a negative one embrittles it. This is ideal brittle parting, with no plasticity, and it matters only as far as the guest gathers there. r²SCAN relaxed 3 of the potential's forms on the faces.", "lab_check": "This sort passed its lab check, of the sign of a guest's effect on cohesion in metals. Most of those measurements are loose, and the size of the change is unchecked.", "with_the_guest_in_its_lowest_form_on_or_just_under_either_face": {"form": "in place of Mo, 0.2 Å beneath the outermost plane of a face", "r²SCAN": {"site_without_the_guest": {"neighbours": "8 Mo at a mean 2.80 Å"}, "guest_to_neighbours_A": {"Mo": [2.41, 2.57, 2.64, 2.74, 2.75, 2.81, 2.94, 2.98]}, "largest_move_of_the_host_A": 0.09, "guest_Bader_charge_e": -0.59, "change_in_work_function_eV": 0.0, "segregation_energy_eV": -1.25}, "change_in_work_of_separation_eV_per_guest": {"r²SCAN": -0.2, "PBEsol": -0.2, "RPBE": -0.29}, "at_this_coverage": {"r²SCAN": {"J_m2": -0.03, "percent_of_the_clean_work": -0.7}}, "agreement": "The methods agree on the sign. In r²SCAN, PBEsol and RPBE it lowers the work of separation of the boundary. They span 0.09 eV, or 31% of the largest."}, "with_the_guest_left_where_that_cut_finds_it": "the same form"}, "structure": {"about": "The lowest form at the boundary, relaxed in r²SCAN, in Å, from the guest outwards. The boundary is normal to z.", "cell": [[10.915, 0.0, 0.0], [-4.548, 9.276, 0.0], [0.0, 0.0, 25.211]], "atoms": "Ni 0.00 0.00 0.00; Mo -0.60 -0.47 2.31; Mo 0.80 1.76 -1.58; Mo -1.01 -0.79 -2.24; Mo 0.79 -2.50 -0.18; Mo -2.72 0.07 0.05; Mo 2.74 0.07 0.09; Mo 1.68 -0.77 -2.18; Mo 1.34 2.21 1.34; Mo -1.39 2.10 1.47; Mo -1.89 1.73 -1.63; Mo -1.90 -2.45 -0.21; Mo 2.09 -0.48 2.40; Mo -3.32 -0.47 2.38; Mo 0.39 -2.87 2.99; Mo -0.11 1.02 -4.07; Mo 3.52 1.76 -1.61; Mo -0.14 -3.24 -2.76; Mo -0.20 4.15 -1.02; Mo 3.51 -2.49 -0.21; Mo 0.35 1.37 4.09; Mo -3.73 -0.80 -2.26; Mo -2.32 -2.87 3.01; Mo -0.39 -4.57 1.29; Mo 4.04 2.18 1.57; Mo 2.61 1.02 -4.06; Mo -2.36 1.37 4.11; Mo -4.16 2.15 1.57; Mo 0.81 -1.48 -4.67; Mo 2.59 -3.25 -2.75; Mo 2.54 4.18 -1.03; Mo -1.02 3.52 -3.46; Mo 4.45 -0.78 -2.23; Mo -2.84 1.01 -4.08; Mo 1.28 -1.12 4.82; Mo -2.86 -3.25 -2.77; Mo -1.44 -1.12 4.83; Mo -2.93 4.16 -1.03; Mo 3.13 -2.89 3.00; Mo 1.70 3.52 -3.46; Mo -4.65 1.76 -1.64; Mo -0.48 3.82 3.58; Mo -1.92 -1.49 -4.70; Mo 2.34 -4.59 1.29; Mo 3.08 1.39 4.11; Mo 4.82 -0.47 2.39; Mo -5.43 0.05 0.07; Mo -3.12 -4.55 1.29; Mo 2.23 3.84 3.60; Mo 3.53 -1.48 -4.66; Mo -3.22 3.83 3.60; Mo -3.75 3.52 -3.46; Mo 4.01 -1.12 4.83; Mo -4.17 -1.12 4.83; Mo -0.52 -3.63 5.44; Mo 0.81 2.79 -5.94; Mo -1.03 0.31 -6.53; Mo -0.55 0.66 6.63; Mo -1.03 -3.97 -5.28; Mo -5.10 1.38 4.12; Mo 6.25 -2.48 -0.22; Mo 1.69 0.30 -6.53; Mo -4.65 -1.49 -4.68; Mo 1.70 -3.97 -5.28; Mo 5.32 -3.25 -2.77; Mo -1.92 2.79 -5.94; Mo 2.20 -3.63 5.43; Mo 1.30 3.14 6.04; Mo 5.06 -4.55 1.29; Mo -1.42 3.14 6.04; Mo -5.57 1.02 -4.07; Mo 2.18 0.66 6.63; Mo -5.66 4.17 -1.03; Mo 5.86 -2.87 3.01; Mo -3.26 -3.62 5.45; Mo -3.27 0.66 6.63; Mo 3.54 2.79 -5.94; Mo -0.11 -2.20 -7.14; Mo 0.39 -1.85 7.31; Mo -3.77 0.30 -6.54; Mo -2.34 -1.85 7.30; Mo 4.42 0.30 -6.53; Mo 2.62 -2.20 -7.14; Mo 4.42 -3.97 -5.28; Mo -5.96 3.85 3.62; Mo -4.15 3.15 6.04; Mo -2.84 -2.20 -7.14; Mo -4.65 2.79 -5.94; Mo -6.49 3.52 -3.46; Mo 3.11 -1.85 7.31; Mo 4.93 -3.63 5.44; Mo 4.91 0.66 6.63; Mo -0.08 2.07 -8.46; Mo 0.37 2.43 8.50; Mo 0.78 -0.39 -8.98; Mo -1.02 4.57 -7.76; Mo 1.27 -4.34 7.90; Mo 2.65 2.07 -8.46; Mo -1.47 -4.34 7.90; Mo -2.36 2.43 8.50; Mo -2.81 2.07 -8.46; Mo 1.71 4.57 -7.76; Mo 5.34 -2.20 -7.14; Mo -1.95 -0.39 -8.98; Mo 1.28 -0.07 9.12; Mo -1.45 -0.07 9.12; Mo 3.09 2.43 8.50; Mo 5.84 -1.85 7.31; Mo 3.50 -0.39 -8.98; Mo -6.89 3.15 6.04; Mo 7.15 -3.97 -5.28; Mo -3.74 4.57 -7.76; Mo 3.99 -4.34 7.90; Mo 4.01 -0.07 9.12; Mo -4.18 -0.07 9.12; Mo -1.03 -2.94 -9.59; Mo -4.68 -0.39 -8.98; Mo -0.52 -2.57 9.82; Mo 1.70 -2.94 -9.59; Mo -5.09 2.43 8.50; Mo -5.54 2.07 -8.46; Mo 2.21 -2.57 9.82; Mo -3.25 -2.57 9.83; Mo -3.76 -2.94 -9.59; Mo 4.42 -2.94 -9.59; Mo 0.91 3.93 -10.21; Mo -1.82 3.93 -10.21; Mo -6.47 4.57 -7.76; Mo -0.57 1.69 10.95; Mo -1.00 1.30 -11.03; Mo 1.73 1.30 -11.03; Mo 6.72 -4.34 7.90; Mo 1.24 4.25 10.34; Mo -1.48 4.24 10.34; Mo 2.16 1.70 10.95; Mo 4.94 -2.57 9.82; Mo -0.23 -1.25 -11.31; Mo -3.30 1.70 10.95; Mo 0.46 -0.71 11.57; Mo 2.49 -1.25 -11.31; Mo -3.73 1.30 -11.03; Mo -2.96 -1.25 -11.31; Mo -2.27 -0.71 11.57; Mo -4.55 3.93 -10.21; Mo -4.21 4.24 10.34; Mo 4.46 1.30 -11.03; Mo 3.18 -0.71 11.57; Mo 5.22 -1.25 -11.31; Mo -6.02 1.70 10.95; Mo -5.00 -0.71 11.57; Mo 1.27 -3.34 12.39; Mo -1.46 -3.34 12.39; Mo 0.22 3.39 -12.54; Mo -7.28 3.93 -10.21; Mo -6.94 4.24 10.34; Mo -2.51 3.39 -12.54; Mo 2.95 3.39 -12.54; Mo 4.00 -3.34 12.39; Mo -5.24 3.39 -12.54; Mo 6.73 -3.34 12.39"}, "run_times": ["relaxations with the learned potential PET-MAD, which propose the guest's sites, 3 runs (128 to 160 atoms): 116 to 167 s each on 16 vCPUs (AMD EPYC).", "r²SCAN relaxation (128 atoms): 139 s on 8 vCPUs (AMD EPYC).", "r²SCAN relaxation, in which at least one calculation stopped for want of memory, 2 runs: 397 to 424 s each on 8 vCPUs (AMD EPYC).", "r²SCAN relaxation (128 atoms): 18 s on one H200.", "r²SCAN relaxation, 6 runs (129 to 161 atoms): 16 to 47 s each on one H100.", "r²SCAN single point, with a search for lower electronic states, in the DFT code, 3 runs (128 to 160 atoms): 39 to 80 s each on one H100.", "r²SCAN single point, with a search for lower electronic states, in the DFT code (128 atoms): 38 s on one H200.", "PBEsol stresses of the perfect crystal, for its lattice, in the DFT code (1 atoms): 5 s on 16 vCPUs (AMD EPYC).", "PBEsol single point, with a search for lower electronic states, in the DFT code (128 atoms): 30 s on one H200.", "PBEsol single point, with a search for lower electronic states, in the DFT code, 4 runs (128 to 160 atoms): 22 to 47 s each on one H100.", "RPBE stresses of the perfect crystal, for its lattice, in the DFT code (1 atoms): 4 s on 16 vCPUs (AMD EPYC).", "RPBE single point, with a search for lower electronic states, in the DFT code, 2 runs (128 atoms): 15 to 21 s each on one H200.", "r²SCAN relaxation, 6 runs (160 atoms): 292 to 1,968 s each on 16 vCPUs (AMD EPYC, Intel Xeon).", "r²SCAN relaxation, in which at least one calculation stopped for want of memory, 6 runs: 479 to 2,348 s each on 16 vCPUs (AMD EPYC, Intel Xeon).", "r²SCAN relaxation, 3 runs (160 to 161 atoms): 321 to 591 s each on 32 vCPUs (AMD EPYC).", "r²SCAN single point, with a search for lower electronic states, in the DFT code (160 atoms): 1,632 s on 16 vCPUs (Intel Xeon 6975P-C).", "r²SCAN single point, with a search for lower electronic states, in the DFT code, 6 runs (160 to 161 atoms): 507 to 1,019 s each on 32 vCPUs (AMD EPYC, Intel Xeon).", "PBEsol single point, with a search for lower electronic states, in the DFT code (160 atoms): 587 s on 16 vCPUs (Intel Xeon).", "RPBE single point, with a search for lower electronic states, in the DFT code (160 atoms): 2,728 s on 16 vCPUs (Intel Xeon).", "RPBE single point, with a search for lower electronic states, in the DFT code, 3 runs (160 atoms): 33 to 44 s each on one H100."]}